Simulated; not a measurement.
{"property": "nucleation of a metal on a surface: a small cluster, flat against heaped", "metal": "Sb", "atoms": 2, "substrate": "Ti(0001)", "series": ["Sb clusters on Ti(0001), by the number of atoms", "Clusters of 2 atoms on Ti(0001), by the metal", "Clusters of 2 Sb atoms, by the substrate"], "slab": "The slab was cut from the bulk crystal, and its lowest 32 atoms are held. Its cell has 64 atoms.", "method": "Plane-wave PAW DFT, with a dipole correction, a 3×3 k-mesh and 0.15 eV of Gaussian smearing, from which the energies are extrapolated to none. PBEsol (cutoff 420 eV) chose the structures. r²SCAN+rVV10 (450 eV) and RPBE (420 eV) relaxed those again wherever they give a value, with no wider search. Each of these has its own lattice constant, with r²SCAN+rVV10's c/a. In the DFT code each final energy had a search for lower electronic states with collinear spins, which doesn't try every magnetic order. There is no spin–orbit, zero-point or thermal term, and no vibrations were calculated. The free atom is in each method's lowest state, which needn't be the real atom's.", "search": "The learned potentials PET-MAD-S v1.6.0 and PET-OMat-S v1.0.0 (with D3) relaxed 200 random, grown and altered starts, and any that split or came within 4.3 Å of its periodic image was dropped. PBEsol at 420 eV on a 2×2 k-mesh shifted off Γ began to relax 5 of their low structures, and went on with 5, of which 3 had the full settings. A potential also chose some of the relaxations' steps, but every structure here ends on DFT's own forces (at most 0.06 eV/Å, or 0.08 in the other relaxed methods).", "definitions": "A cluster is heaped if an atom sits on top of others, or stands over 1.2 Å above one and clearly further from the slab, so an upright one counts. Any other is called flat, and can be tilted, puckered or even three-dimensional. Either may be a saddle. One under which a bond of the slab has parted counts apart, as reacted. Reactions, alloying and defects weren't searched for. But for their difference, the energies are of the lower of flat and heaped, and a positive binding is a gain.", "known_errors": "This method missed our own marks against measurements. In r²SCAN+rVV10, dimers' binding on metals had a median error of 47% (0.09 eV; always guessing the measured median gives 34%), too strong in 6 of 14, with the right sign in 10 of 11 changes over 0.1 eV. Lone atoms' binding, nearly all on metals, had a median error of 26% (0.53 eV; always guessing the measured median gives 15%), too strong in 21 of 26, with the right sign in 48 of 62 changes over 0.1 eV. Whether the flat cluster of six is the lower gave the observed wetting in 50 of 59 pairs, and wrongly said 'wets' in 9 and 'does not wet' in 0, while guessing that metals alone are wetted gets 50. No nitride, silica or passivated face was among these. A search of twice the effort from another seed, on 25 random pairs of this sort, ended over 0.1 eV lower for 8 of 129 structures and as much higher for 1 (by at most 1.2 eV, or 11% of that one's binding against free atoms). It found 6 forms that the first hadn't, and missed 3. With a denser mesh (and a metal one layer thicker) or a wider sheet, the binding per atom of 12 clusters of four against free atoms moved by at most 0.09 eV (2%). Heaped less flat moved by at most 0.11 eV (10% of its mean size), but for one case whose new search missed the lowest heap, by 2.0 eV.", "doubts": ["Some of these results are doubtful; see the notes after them."], "energies_eV": {"heaped less flat, for the whole cluster (positive if flat is lower)": {"PBEsol": 3.71, "RPBE": 3.23}, "binding per atom, against lone adatoms": {"PBEsol": -0.01, "r²SCAN+rVV10": -0.08, "RPBE": -0.04}, "binding of the last atom, against a lone adatom": {"PBEsol": -0.02, "r²SCAN+rVV10": -0.16, "RPBE": -0.07}, "binding per atom, against free atoms": {"PBEsol": 4.83, "r²SCAN+rVV10": 4.46, "RPBE": 3.92}}, "agreement_on_the_sign": {"heaped less flat, for the whole cluster (positive if flat is lower)": "all 2 methods agree", "binding per atom, against lone adatoms": "too close to tell, as a value is within 0.04 eV of zero"}, "changes_of_form": ["In r²SCAN+rVV10 the heaped cluster fell apart."], "structures_in_PBEsol": {"surface_cell_ang": [[11.6, 0.0], [5.8, 10.05]], "flat": {"shape": "a line", "raised_atoms": 0, "distances_between_neighbours_ang": [3.1], "each_atom's_nearest_in_the_slab_ang": ["Ti 2.69, Ti 2.84, Ti 3.02, Ti 3.09", "Ti 2.70, Ti 2.82, Ti 2.98"], "heights_over_the_clean_slab's_highest_atom_but_H_ang": [2.13, 2.1], "largest_move_of_a_slab_atom_but_H_ang": 0.34, "atoms'_Hirshfeld_moments_muB": [0.0, 0.0], "moment_of_the_cell_muB": 14.4, "work_function_eV": 4.58, "binding_within_the_cluster_lifted_off_and_frozen_eV": 2.03, "binding_of_that_frozen_cluster_to_the_slab_eV": 7.63, "distance_to_its_periodic_image_ang": 8.9, "atoms_from_its_middle_ang": ["Sb 1.39 0.70 0.02", "Sb -1.39 -0.70 -0.02"], "nearest_slab_atoms_ang": ["Ti 2.62 0.62 -2.37", "Ti -1.86 -2.01 -2.33", "Ti -0.39 0.78 -2.20", "Ti -3.24 0.58 -1.97", "Ti 1.17 3.01 -1.91", "Ti 0.92 -1.71 -1.86"]}, "heaped": {"shape": "a line", "raised_atoms": 1, "distances_between_neighbours_ang": [2.59], "each_atom's_nearest_in_the_slab_ang": ["Ti 5.14", "Ti 2.55"], "heights_over_the_clean_slab's_highest_atom_but_H_ang": [4.65, 2.06], "largest_move_of_a_slab_atom_but_H_ang": 0.49, "atoms'_Hirshfeld_moments_muB": [0.4, 0.0], "moment_of_the_cell_muB": 14.9, "work_function_eV": 4.6, "binding_within_the_cluster_lifted_off_and_frozen_eV": 3.42, "binding_of_that_frozen_cluster_to_the_slab_eV": 2.53, "distance_to_its_periodic_image_ang": 11.6, "atoms_from_its_middle_ang": ["Sb 0.00 0.03 1.30", "Sb 0.00 -0.03 -1.30"], "nearest_slab_atoms_ang": ["Ti 0.00 -0.06 -3.84"]}}, "lone_adatom": {"binding_against_the_free_atom_eV": {"PBEsol": 4.84, "r²SCAN+rVV10": 4.54, "RPBE": 3.95}, "in_PBEsol": {"each_atom's_nearest_in_the_slab_ang": ["Ti 2.71, Ti 2.72, Ti 2.93, Ti 3.04"], "heights_over_the_clean_slab's_highest_atom_but_H_ang": [1.98], "largest_move_of_a_slab_atom_but_H_ang": 0.28, "atoms'_Hirshfeld_moments_muB": [0.0], "moment_of_the_cell_muB": 14.9, "work_function_eV": 4.55}}, "free_atom's_unpaired_electrons": {"PBEsol": 3.0, "r²SCAN+rVV10": 3.0, "RPBE": 3.0}, "clean_slab_in_PBEsol": {"work_function_eV": 4.47}, "notes_on_the_results": {"doubts": ["The program questioned the state or energy of the lone adatom in PBEsol (unconfirmed_state), the flat cluster in PBEsol (unconfirmed_state), the heaped cluster in PBEsol (unconfirmed_state) and the clean slab in PBEsol (unconfirmed_state).", "The clean slab is magnetic in PBEsol, r²SCAN+rVV10 and RPBE, which may be an artefact, and the energies there include whatever of that magnetism the metal quenches."]}, "run_times": ["search for a cluster's structures on the learned potential PET-MAD-S v1.6.0, 2 runs (65 to 66 atoms): 91 to 230 s each on 8 vCPUs (Intel Xeon).", "search for a cluster's structures on the learned potential PET-OMat-S v1.0.0, 2 runs (65 to 66 atoms): 69 to 148 s each on 8 vCPUs (Intel Xeon).", "PBEsol points of a first look at a cluster (first steps chosen on PET-MAD-S v1.6.0, corrected to them), in the DFT code, 4 runs (65 to 66 atoms): 354 to 458 s each on 8 vCPUs (AMD EPYC 9755).", "PBEsol points of a first look at a cluster (first steps chosen on PET-OMat-S v1.0.0, corrected to them), in the DFT code, 5 runs (65 to 66 atoms): 312 to 467 s each on 8 vCPUs (AMD EPYC 9755).", "PBEsol points that relax a cluster (first steps chosen on PET-MAD-S v1.6.0, corrected to them), in the DFT code, 2 runs (66 atoms): 260 to 593 s each on 8 vCPUs (AMD EPYC 9755).", "PBEsol points that relax a cluster, with the search for lower states (first steps chosen on PET-MAD-S v1.6.0, corrected to them), in the DFT code, 3 runs (65 to 66 atoms): 1,381 to 2,386 s each on 16 vCPUs (AMD EPYC, Intel Xeon 6975P-C).", "PBEsol points that relax a cluster, with the search for lower states (first steps chosen on PET-OMat-S v1.0.0, corrected to them), in the DFT code, 2 runs (66 atoms): 1,342 to 3,626 s each on 16 vCPUs (AMD EPYC, Intel Xeon 6975P-C).", "r²SCAN+rVV10 points that relax a cluster, with the search for lower states (first steps chosen on PET-MAD-S v1.6.0, corrected to them), in the DFT code, 2 runs (65 to 66 atoms): 1,120 to 1,733 s each on 16 vCPUs (Intel Xeon, Intel Xeon 6975P-C).", "RPBE points that relax a cluster, with the search for lower states (first steps chosen on PET-MAD-S v1.6.0, corrected to them), in the DFT code, 2 runs (65 to 66 atoms): 545 to 712 s each on 16 vCPUs (AMD EPYC 9755, Intel Xeon 6975P-C).", "PBEsol single points of a cluster lifted off its slab, with the search for lower states, in the DFT code, 2 runs (2 atoms): 16 to 30 s each on 8 vCPUs (AMD EPYC 9755).", "r²SCAN+rVV10 points that relax a cluster, with the search for lower states (first steps chosen on PET-OMat-S v1.0.0, corrected to them), in the DFT code (66 atoms): 2,840 s on 16 vCPUs (Intel Xeon 6975P-C).", "r²SCAN+rVV10 points that relax a cluster, with the search for lower states, in the DFT code (66 atoms): 1,843 s on 16 vCPUs (Intel Xeon).", "RPBE points that relax a cluster, with the search for lower states (first steps chosen on PET-OMat-S v1.0.0, corrected to them), in the DFT code (66 atoms): 1,925 s on 16 vCPUs (Intel Xeon Platinum 8259CL).", "r²SCAN+rVV10 relaxation of a bulk metal in the DFT code (2 atoms): 12 s on 8 vCPUs (AMD EPYC).", "r²SCAN+rVV10 relaxation of a clean slab (64 atoms): 1,666 s on 16 vCPUs (AMD EPYC).", "PBEsol relaxation of a bulk metal in the DFT code (2 atoms): 9 s on 8 vCPUs (AMD EPYC).", "PBEsol relaxation of a clean slab, 2 runs (64 atoms): 190 to 1,103 s each on 16 vCPUs (AMD EPYC).", "test of whether clusters break a slab's bonds, on the learned potential PET-MAD-S v1.6.0 (68 atoms): 110 s on 4 vCPUs (Intel Xeon).", "test of whether clusters break a slab's bonds, on the learned potential PET-OMat-S v1.0.0 (68 atoms): 63 s on 4 vCPUs (Intel Xeon).", "RPBE relaxation of a bulk metal in the DFT code (2 atoms): 9 s on 8 vCPUs (AMD EPYC).", "RPBE relaxation of a clean slab, 2 runs (64 atoms): 91 to 288 s each on 16 vCPUs (AMD EPYC).", "PBEsol single point of a clean slab, with the search for lower states, in the DFT code (64 atoms): 1,028 s on 16 vCPUs (AMD EPYC).", "PBEsol states of a free atom in the DFT code (1 atoms): 12 s on 8 vCPUs (AMD EPYC).", "r²SCAN+rVV10 single point of a clean slab, with the search for lower states, in the DFT code (64 atoms): 422 s on 16 vCPUs (AMD EPYC).", "r²SCAN+rVV10 states of a free atom in the DFT code (1 atoms): 40 s on 8 vCPUs (AMD EPYC).", "RPBE single point of a clean slab, with the search for lower states, in the DFT code (64 atoms): 314 s on 16 vCPUs (AMD EPYC).", "RPBE states of a free atom in the DFT code (1 atoms): 14 s on 8 vCPUs (AMD EPYC)."]}